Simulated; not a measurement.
{"formula": "CeMoN3", "space_group": "Pnma", "property": "Bader charges", "method": {"name": "r²SCAN, with Bader's analysis of the density", "program": "our DFT code", "known_error": "In our tests on over 100 crystals, our DFT code's and VASP's mean charges of an element differed by 0.01 e in the median, and by about 0.3 e at most, in perchlorates, where our DFT code's match a calculation with all the electrons."}, "notes": ["A Bader charge is not an oxidation state: in a salt it's usually smaller, and in an alloy it also counts how the atoms share the space.", "Our own script averages the atoms' charges, and gives any maximum of the density on a bond between two like atoms of a non-metal or metalloid to those atoms.", "Electrons between the atoms, as in an electride, count as an atom's unless the density has a maximum there.", "The remaining notes are on the crystal's structure and ground state.", "r²SCAN leaves the 4f electron of trivalent Ce at the Fermi level, which can make an insulator a metal. A partly filled 4f shell has several states in r²SCAN, and a calculation can end in one that is up to 0.1 eV per atom above the lowest."], "structure": {"cell": {"a": 5.602, "b": 7.837, "c": 5.5}, "sites": [["Ce", "4c", 0.0497, 0.25, 0.4962], ["Mo", "4a", 0, 0, 0], ["N", "4c", 0.481, 0.25, 0.5784], ["N", "8d", 0.1979, 0.5407, 0.6969]], "relaxed_in": "r²SCAN", "starting_structure": "a guess, made by putting other elements into another crystal's structure, and relaxing or resizing it with learned potentials"}, "values": {"mean_charges_e": {"Ce": 2.08, "Mo": 2.22, "N": -1.44}, "mean_basin_volumes_Å3": {"Ce": 15.8, "Mo": 9.5, "N": 11.7}}, "ground_state": {"method": "r²SCAN", "program": "our DFT code", "energy_above_hull_meV_per_atom": 0, "magnetic_order": "none"}, "run_times": {"this_property": ["Our DFT code, r²SCAN single point with Bader charges (20 atoms, 392 k-points): 31 s on 16 vCPUs (AMD EPYC)."]}}